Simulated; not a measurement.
{"series": "Substitutional Bi at the 1/2⟨111⟩ screw dislocation in bcc elements", "what_changes": "the host", "about": "These values are gathered from the members' own records, and the series may have further members that aren't given here. A pair of members is compared in the methods that have both. The methods disagree on it if two put it in opposite orders, each by more than any stated margin, and it's otherwise too close to tell if one is within that margin. Signs are counted likewise. A percentage is null where the mean size is within the margin. Agreement between methods doesn't show that they're right.", "quantities": [{"quantity": "the binding energy at the best place found, in eV (positive for attraction)", "methods_and_checks": ["Plane-wave PAW DFT, on periodic arrays of dislocations 1 to 4 nm apart. PBEsol relaxed the structures, or RPBE those of Fe, Co and Ni, and the other methods are single points. This kind of calculation narrowly missed its check against measurements. r²SCAN gave 9 of 13 bindings within a factor of 1.5 (median error 18%), while H in Al, N in Fe, O in Ta and Ag in Al were 36 to 70% too weak. Differences between like cases had 13 of 16 signs right, but a median error of 53%, where 50% was allowed. That covers only the hosts Al, Fe, Ni, Cu, Ag, Ta and W."], "members": [{"member": "Nb", "note": "Its record lists doubts.", "PBEsol": -0.08, "r²SCAN": -0.11, "RPBE": -0.04}, {"member": "Mo", "PBEsol": 0.85, "r²SCAN": 0.87, "RPBE": 0.84}, {"member": "Ta", "note": "Its record lists doubts.", "PBEsol": 0.1, "r²SCAN": 0.1, "RPBE": 0.12}, {"member": "W", "PBEsol": 1.12, "r²SCAN": 1.23, "RPBE": 1.13}], "agreement": {"margin": 0.03, "all methods": {"on_each_member's_sign": {"agree": 4, "disagree": 0}, "on_each_pair's_order": {"agree": 6, "disagree": 0}}, "r²SCAN against PBEsol": {"on_each_member's_sign": {"agree": 4, "disagree": 0}, "on_each_pair's_order": {"agree": 6, "disagree": 0}, "mean_difference": 0.025, "mean_absolute_difference_as_percent_of_the_mean_size": 7.4, "mean_absolute_difference_in_changes_between_members_as_percent_of_their_mean_size": 10.1}, "RPBE against PBEsol": {"on_each_member's_sign": {"agree": 4, "disagree": 0}, "on_each_pair's_order": {"agree": 6, "disagree": 0}, "mean_difference": 0.015, "mean_absolute_difference_as_percent_of_the_mean_size": 3.7, "mean_absolute_difference_in_changes_between_members_as_percent_of_their_mean_size": 3.7}}}]}